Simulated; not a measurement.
{"series": "Reactions with HBr in the gas: protolysis, by its H–Br, at a precursor's CH2CHCH2", "what_changes": "the precursor, which may be a fragment of one or the product of its earlier exchanges, and may never have been made", "about": "These values are gathered from the members' own records, and the series may have further members that aren't given here. A pair of members is compared in the methods that have both. The methods disagree on it if two put it in opposite orders, each by more than any stated margin, and it's otherwise too close to tell if one is within that margin. Signs are counted likewise. A percentage is null where the mean size is within the margin. Agreement between methods doesn't show that they're right.", "quantities": [{"quantity": "the reaction's enthalpy at 298 K, in kJ/mol", "methods_and_checks": ["Single points in def2-TZVPD in PySCF, on ωB97X-D3(BJ) structures (or in a few cases ωB97X-V's) that the learned potential OrbMol-v2 proposed, with harmonic thermal terms. Each is one reaction of free molecules in the gas, which was listed by rule, and the pair may react faster in another way. Against measurements on small molecules, ωB97M-V missed three of our five marks. Its reaction enthalpies are off by 7 kJ/mol on average (8%) in 27 cases with no transition metal, which passed, and by 20 (24%) in 14 with one, which missed. Its 16 rates of abstraction are off threefold on average, which passed. Its 12 other rates are off twentyfold, and their changes between like cases by 106%, which missed. The worst are its only two of transition metals: Ti(NMe2)4 with NH3 is ten million times too slow, for no known reason, and Fe(CO)4 with H2, which changes spin, 20,000 times too fast. Its 20 activation energies are off by 7 kJ/mol (42%), which missed. In that order CCSD(T), which lacks that Ti case, is off by 6%, 16%, elevenfold, eightfold and 21%. Four more cases have no calculated rate. Nearly all the rates are of silanes and germanes, and none is of Mo, W, Ru, Rh or Ir, nor of an exchange between centres, a silylation, an addition to an oxo or a transfer of O."], "members": [{"member": "Mo(CH2CHCH2)Cp(CO)2 + HBr → MoCpBr(CO)2 + CH3CHCH2 (Cp is cyclopentadienyl, C5H5)", "ωB97M-V": 0.5, "PW6B95-D3(BJ)": 2.3, "PBE0-D3(BJ)": 10.8, "r²SCAN-D4": 6.0}, {"member": "Ni(CH2CHCH2)2 + HBr → Ni(CH2CHCH2)Br + CH3CHCH2", "note": "Its own record has doubts.", "ωB97M-V": -39.6, "PW6B95-D3(BJ)": -41.0, "PBE0-D3(BJ)": -36.2, "r²SCAN-D4": -23.8}, {"member": "Ni(CH2CHCH2)Cp + HBr → NiCpBr + CH3CHCH2 (Cp is cyclopentadienyl, C5H5) (NiCpBr as a triplet)", "note": "Its own record has doubts.", "ωB97M-V": -90.0, "PW6B95-D3(BJ)": -93.6, "PBE0-D3(BJ)": -91.4, "r²SCAN-D4": -49.9}, {"member": "Pt(CH2CHCH2)2 + HBr → Pt(CH2CHCH2)Br + CH3CHCH2", "note": "Its own record has doubts.", "ωB97M-V": -37.7, "PBE0-D3(BJ)": -38.6, "r²SCAN-D4": -40.7}, {"member": "Rh(CH2CHCH2)(CO)2 + HBr → RhBr(CO)2 + CH3CHCH2", "ωB97M-V": 10.9, "PW6B95-D3(BJ)": 7.5, "PBE0-D3(BJ)": 10.4, "r²SCAN-D4": 13.5}, {"member": "Rh(CH2CHCH2)3 + HBr → Rh(CH2CHCH2)2Br + CH3CHCH2", "ωB97M-V": -66.4, "PW6B95-D3(BJ)": -72.2, "PBE0-D3(BJ)": -65.6, "r²SCAN-D4": -61.1}], "agreement": {"margin": 4.0, "all methods": {"on_each_member's_sign": {"agree": 5, "disagree": 0, "too_close_to_tell": 1}, "on_each_pair's_order": {"agree": 12, "disagree": 1, "too_close_to_tell": 2}}, "PBE0-D3(BJ) against ωB97M-V": {"on_each_member's_sign": {"agree": 5, "disagree": 0, "too_close_to_tell": 1}, "on_each_pair's_order": {"agree": 13, "disagree": 0, "too_close_to_tell": 2}, "mean_difference": 1.95, "mean_absolute_difference_as_percent_of_the_mean_size": 7.1, "mean_absolute_difference_in_changes_between_members_as_percent_of_their_mean_size": 10.3}, "r²SCAN-D4 against ωB97M-V": {"on_each_member's_sign": {"agree": 5, "disagree": 0, "too_close_to_tell": 1}, "on_each_pair's_order": {"agree": 13, "disagree": 1, "too_close_to_tell": 1}, "mean_difference": 11.1, "mean_absolute_difference_as_percent_of_the_mean_size": 29.5, "mean_absolute_difference_in_changes_between_members_as_percent_of_their_mean_size": 36.1}, "PW6B95-D3(BJ) against ωB97M-V": {"on_each_member's_sign": {"agree": 4, "disagree": 0, "too_close_to_tell": 1}, "on_each_pair's_order": {"agree": 10, "disagree": 0}, "mean_difference": -2.48, "mean_absolute_difference_as_percent_of_the_mean_size": 7.7, "mean_absolute_difference_in_changes_between_members_as_percent_of_their_mean_size": 6.5}}}, {"quantity": "the enthalpy of the fastest path's highest saddle over the free reactants at 298 K, in kJ/mol", "methods_and_checks": ["Single points in def2-TZVPD in PySCF, on ωB97X-D3(BJ) structures (or in a few cases ωB97X-V's) that the learned potential OrbMol-v2 proposed, with harmonic thermal terms. Each is one reaction of free molecules in the gas, which was listed by rule, and the pair may react faster in another way. Against measurements on small molecules, ωB97M-V missed three of our five marks. Its reaction enthalpies are off by 7 kJ/mol on average (8%) in 27 cases with no transition metal, which passed, and by 20 (24%) in 14 with one, which missed. Its 16 rates of abstraction are off threefold on average, which passed. Its 12 other rates are off twentyfold, and their changes between like cases by 106%, which missed. The worst are its only two of transition metals: Ti(NMe2)4 with NH3 is ten million times too slow, for no known reason, and Fe(CO)4 with H2, which changes spin, 20,000 times too fast. Its 20 activation energies are off by 7 kJ/mol (42%), which missed. In that order CCSD(T), which lacks that Ti case, is off by 6%, 16%, elevenfold, eightfold and 21%. Four more cases have no calculated rate. Nearly all the rates are of silanes and germanes, and none is of Mo, W, Ru, Rh or Ir, nor of an exchange between centres, a silylation, an addition to an oxo or a transfer of O."], "members": [{"member": "Mo(CH2CHCH2)Cp(CO)2 + HBr → MoCpBr(CO)2 + CH3CHCH2 (Cp is cyclopentadienyl, C5H5)", "ωB97M-V": 57.7, "PW6B95-D3(BJ)": 55.9, "PBE0-D3(BJ)": 48.0, "r²SCAN-D4": 46.7}, {"member": "Ni(CH2CHCH2)2 + HBr → Ni(CH2CHCH2)Br + CH3CHCH2", "note": "Its own record has doubts.", "ωB97M-V": 25.8, "PW6B95-D3(BJ)": 22.5, "PBE0-D3(BJ)": 10.5, "r²SCAN-D4": -6.0}, {"member": "Ni(CH2CHCH2)Cp + HBr → NiCpBr + CH3CHCH2 (Cp is cyclopentadienyl, C5H5) (NiCpBr as a triplet)", "note": "Its own record has doubts.", "ωB97M-V": 62.6, "PW6B95-D3(BJ)": 58.8, "PBE0-D3(BJ)": 55.0, "r²SCAN-D4": 79.2}, {"member": "Pt(CH2CHCH2)2 + HBr → Pt(CH2CHCH2)Br + CH3CHCH2", "note": "Its own record has doubts.", "ωB97M-V": 57.1, "PW6B95-D3(BJ)": 53.7, "PBE0-D3(BJ)": 42.5, "r²SCAN-D4": 38.5}, {"member": "Rh(CH2CHCH2)3 + HBr → Rh(CH2CHCH2)2Br + CH3CHCH2", "ωB97M-V": 28.2, "PW6B95-D3(BJ)": 20.5, "PBE0-D3(BJ)": 8.3, "r²SCAN-D4": 3.1}], "agreement": {"margin": 4.0, "all methods": {"on_each_member's_sign": {"agree": 3, "disagree": 1, "too_close_to_tell": 1}, "on_each_pair's_order": {"agree": 7, "disagree": 0, "too_close_to_tell": 3}}, "PW6B95-D3(BJ) against ωB97M-V": {"on_each_member's_sign": {"agree": 5, "disagree": 0}, "on_each_pair's_order": {"agree": 7, "disagree": 0, "too_close_to_tell": 3}, "mean_difference": -4.0, "mean_absolute_difference_as_percent_of_the_mean_size": 8.6, "mean_absolute_difference_in_changes_between_members_as_percent_of_their_mean_size": 11.9}, "PBE0-D3(BJ) against ωB97M-V": {"on_each_member's_sign": {"agree": 5, "disagree": 0}, "on_each_pair's_order": {"agree": 8, "disagree": 0, "too_close_to_tell": 2}, "mean_difference": -13.4, "mean_absolute_difference_as_percent_of_the_mean_size": 29.0, "mean_absolute_difference_in_changes_between_members_as_percent_of_their_mean_size": 29.3}, "r²SCAN-D4 against ωB97M-V": {"on_each_member's_sign": {"agree": 3, "disagree": 1, "too_close_to_tell": 1}, "on_each_pair's_order": {"agree": 8, "disagree": 0, "too_close_to_tell": 2}, "mean_difference": -14.0, "mean_absolute_difference_as_percent_of_the_mean_size": 44.6, "mean_absolute_difference_in_changes_between_members_as_percent_of_their_mean_size": 107.6}}}]}